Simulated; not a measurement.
{"formula": "Fr2NaSb", "space_group": "P6_3/mmc", "property": "orbital make-up of the electronic states", "method": {"name": "r²SCAN+rVV10, with Löwdin's projections of the states", "program": "our DFT code", "known_error": "In our tests on 61 crystals, our DFT code and VASP agreed within 0.05 eV on a centre and 1 point on a share nine times in ten, but another choice of orbitals often changes a share by 10 to 60% of itself, and typically moves a centre by 0.1 eV, or by 0.3 for an early metal's d and 0.7 for a metal's p."}, "notes": ["Our DFT code projects the states on free atoms' orbitals, made orthogonal by Löwdin's method, and our own script averages over energy, so counts and shares are approximate.", "A shell's centre is the mean energy of the middle 80% of its filled states, over all its element's atoms, and its marks are the means around their 10% and 90% points. Its count includes its share of the bonds, so a formally empty shell has one too.", "Energies are from the valence-band top, and states are counted down to −17 eV. A shell may have gaps between its marks, so its centre is a mean and needn't be a level. Weight in a distant band can pull a mark far out, and the centre too.", "The shares of the highest filled and the lowest empty state are means over any states that are degenerate with them. Those within 0.3 eV can differ, since a flatter band nearby can outweigh that state.", "These states are calculated without spin–orbit coupling, which would split Sb 5p.", "The remaining notes are on the crystal's structure and ground state.", "Nearly all the compounds of Fr from which the hull is built are copies of like elements' compounds, so a missing competing phase is likelier than usual."], "caution": "Some of these results are doubtful; see the notes after them.", "values": {"filled_shells": {"Sb 5s": {"electrons_per_atom": 1.8, "centre_eV": -7.17, "lower_mark_eV": -8.6, "upper_mark_eV": -7.0}, "Sb 5p": {"electrons_per_atom": 4.7, "centre_eV": -0.39, "lower_mark_eV": -1.0, "upper_mark_eV": -0.1}}, "shares_within_0.3_eV_of_the_valence_band_top_percent": {"Sb 5p": 88, "the rest": 12}, "shares_within_0.3_eV_of_the_conduction_band_bottom_percent": {"Sb 5s": 18, "Sb 5p": 12, "the rest": 70}, "shares_of_the_highest_filled_state_percent": {"Sb 5p": 91, "the rest": 9}, "shares_of_the_lowest_empty_state_percent": {"Sb 5s": 22, "the rest": 78}}, "structure": {"cell": {"a": 5.767, "c": 13.078}, "sites": [["Fr", "4f", "1/3", "2/3", 0.5891], ["Na", "2b", 0, 0, 0.25], ["Sb", "2c", "1/3", "2/3", 0.25]], "relaxed_in": "r²SCAN+rVV10", "starting_structure": "a guess, made by putting other elements into another crystal's structure, with its cell estimated from like compounds, by learned potentials and a fit to DFT's volumes"}, "ground_state": {"method": "r²SCAN+rVV10", "program": "our DFT code", "energy_above_hull_meV_per_atom": 0, "magnetic_order": "none"}, "notes_on_the_results": {"notes": ["The rest of the states lies in shells that aren't named, such as most elements' outer s, or in no orbital, as between the atoms. At the conduction-band bottom it is so large that the named shells are a poor description. Most metals' empty p shells aren't projected on, so their neighbours' counts and shares take in part of that weight.", "The remaining notes are on the crystal's structure and ground state.", "In r²SCAN+rVV10, a gap as narrow as this crystal's is often half the real one, or less."]}, "run_times": {"this_property": ["Our DFT code, r²SCAN+rVV10 single point with density of states (8 atoms, 108 k-points, 605-point k-mesh for the density of states): 17 s on 16 vCPUs (Intel Xeon)."]}}